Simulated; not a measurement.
{"series": "Adsorption of BCl3 on monoclinic ZrO₂(001)", "what_changes": "how the surface is ended", "about": "These values are gathered from the members' own records, and the series may have further members that aren't given here. A pair of members is compared in the methods that have both. The methods disagree on it if two put it in opposite orders, each by more than any stated margin, and it's otherwise too close to tell if one is within that margin. Signs are counted likewise. A percentage is null where the mean size is within the margin. Agreement between methods doesn't show that they're right.", "quantities": [{"quantity": "adsorption energy, in eV", "methods_and_checks": ["Plane-wave PAW DFT, with one adsorbate in a periodic slab's cell. A learned potential proposed the poses, r²SCAN+rVV10 relaxed the best, and the other functionals took its lowest structure, which they relaxed again on metals and left as it was elsewhere, so another form may be lower in them. Each value is for the lowest structure found in which the adsorbate stays whole, counted from the clean slab and the free adsorbate, and is negative for binding. A member that reacted in every start, or in effect in its lowest structure, is missing. Reactions weren't searched for and no barrier was calculated, so a member with no remark on a lower product may be only metastable too. Members can also differ in their cell, as each one's coverage shows, and unlike surfaces in their slab's thickness and in how fully they're ended."], "members": [{"member": "bare monoclinic ZrO₂(001)", "note": "0.9 per nm²; B bonded to the surface's O at 1.38 Å, with 1 Zr–O bond of the slab opened; counted from a metastable form of the clean slab; the search also met a lower product of a reaction, at -4.60 eV in r²SCAN+rVV10; its class is unchecked against measurements", "r²SCAN+rVV10": -3.07, "rev-vdW-DF2": -2.64, "RPBE-D3": -2.15, "HSE06-D3": -3.24, "ωB97M-V": -3.2}, {"member": "fluorinated monoclinic ZrO₂(001), with 7.5 bridging F per nm²", "note": "0.9 per nm²; Cl bonded to the surface's Zr at 2.59 Å, with 1 B–Cl bond much stretched; its class is unchecked against measurements; its own record has a doubt", "r²SCAN+rVV10": -1.36, "rev-vdW-DF2": -1.1, "RPBE-D3": -0.82, "HSE06-D3": -1.47, "ωB97M-V": -1.46}, {"member": "hydroxylated monoclinic ZrO₂(001), with 7.5 bridging OH per nm²", "note": "0.9 per nm²; B bonded to the surface's O at 1.40 Å, hydrogen-bonded; its class is unchecked against measurements", "r²SCAN+rVV10": -1.99, "rev-vdW-DF2": -1.74, "RPBE-D3": -1.47, "HSE06-D3": -2.16, "ωB97M-V": -2.08}], "agreement": {"margin": 0.05, "all methods": {"on_each_member's_sign": {"agree": 3, "disagree": 0}, "on_each_pair's_order": {"agree": 3, "disagree": 0}}, "rev-vdW-DF2 against r²SCAN+rVV10": {"on_each_member's_sign": {"agree": 3, "disagree": 0}, "on_each_pair's_order": {"agree": 3, "disagree": 0}, "mean_difference": 0.313, "mean_absolute_difference_as_percent_of_the_mean_size": 14.6, "mean_absolute_difference_in_changes_between_members_as_percent_of_their_mean_size": 10.5}, "RPBE-D3 against r²SCAN+rVV10": {"on_each_member's_sign": {"agree": 3, "disagree": 0}, "on_each_pair's_order": {"agree": 3, "disagree": 0}, "mean_difference": 0.66, "mean_absolute_difference_as_percent_of_the_mean_size": 30.8, "mean_absolute_difference_in_changes_between_members_as_percent_of_their_mean_size": 23.4}, "HSE06-D3 against r²SCAN+rVV10": {"on_each_member's_sign": {"agree": 3, "disagree": 0}, "on_each_pair's_order": {"agree": 3, "disagree": 0}, "mean_difference": -0.15, "mean_absolute_difference_as_percent_of_the_mean_size": 7.0, "mean_absolute_difference_in_changes_between_members_as_percent_of_their_mean_size": 3.5}, "ωB97M-V against r²SCAN+rVV10": {"on_each_member's_sign": {"agree": 3, "disagree": 0}, "on_each_pair's_order": {"agree": 3, "disagree": 0}, "mean_difference": -0.107, "mean_absolute_difference_as_percent_of_the_mean_size": 5.0, "mean_absolute_difference_in_changes_between_members_as_percent_of_their_mean_size": 2.3}}}]}